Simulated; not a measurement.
{"series": "Adsorption of SiMe3(NHSiMe3) on hydroxylated (0001) faces of semiconductors", "what_changes": "the compound", "about": "These values are gathered from the members' own records, and the series may have further members that aren't given here. A pair of members is compared in the methods that have both. The methods disagree on it if two put it in opposite orders, each by more than any stated margin, and it's otherwise too close to tell if one is within that margin. Signs are counted likewise. A percentage is null where the mean size is within the margin. Agreement between methods doesn't show that they're right.", "quantities": [{"quantity": "adsorption energy, in eV", "methods_and_checks": ["Plane-wave PAW DFT, with one adsorbate in a periodic slab's cell. A learned potential proposed the poses, r²SCAN+rVV10 relaxed the best, and the other functionals took its lowest structure, which they relaxed again on metals and left as it was elsewhere, so another form may be lower in them. Each value is for the lowest structure found in which the adsorbate stays whole, counted from the clean slab and the free adsorbate, and is negative for binding. A member that reacted in every start, or in effect in its lowest structure, is missing. Reactions weren't searched for and no barrier was calculated, so a member with no remark on a lower product may be only metastable too. Members can also differ in their cell, as each one's coverage shows, and unlike surfaces in their slab's thickness and in how fully they're ended."], "members": [{"member": "4H-SiC(0001), with one OH on each top Si atom", "note": "0.6 per nm²; no bond to the surface; its class is unchecked against measurements", "r²SCAN+rVV10": -0.57, "rev-vdW-DF2": -0.5, "RPBE-D3": -0.59, "HSE06-D3": -0.63, "ωB97M-V": -0.63}, {"member": "GaN(0001), with OH on three in four of the top Ga atoms and H₂O on the rest", "note": "1.0 per nm²; hydrogen-bonded; counted from a metastable form of the clean slab; its class is unchecked against measurements", "r²SCAN+rVV10": -0.63, "rev-vdW-DF2": -0.5, "RPBE-D3": -0.59, "HSE06-D3": -0.67, "ωB97M-V": -0.66}, {"member": "hydroxylated wurtzite ZnO(0001), with 5.6 bridging OH per nm²", "note": "0.9 per nm²; hydrogen-bonded, with 1 Zn–O bond of the slab opened; its class is unchecked against measurements", "r²SCAN+rVV10": -1.02, "rev-vdW-DF2": -0.83, "RPBE-D3": -1.17, "HSE06-D3": -1.12, "ωB97M-V": -1.0}], "agreement": {"margin": 0.05, "all methods": {"on_each_member's_sign": {"agree": 3, "disagree": 0}, "on_each_pair's_order": {"agree": 2, "disagree": 0, "too_close_to_tell": 1}}, "rev-vdW-DF2 against r²SCAN+rVV10": {"on_each_member's_sign": {"agree": 3, "disagree": 0}, "on_each_pair's_order": {"agree": 2, "disagree": 0, "too_close_to_tell": 1}, "mean_difference": 0.13, "mean_absolute_difference_as_percent_of_the_mean_size": 17.6, "mean_absolute_difference_in_changes_between_members_as_percent_of_their_mean_size": 26.7}, "RPBE-D3 against r²SCAN+rVV10": {"on_each_member's_sign": {"agree": 3, "disagree": 0}, "on_each_pair's_order": {"agree": 2, "disagree": 0, "too_close_to_tell": 1}, "mean_difference": -0.0433, "mean_absolute_difference_as_percent_of_the_mean_size": 9.5, "mean_absolute_difference_in_changes_between_members_as_percent_of_their_mean_size": 42.2}, "HSE06-D3 against r²SCAN+rVV10": {"on_each_member's_sign": {"agree": 3, "disagree": 0}, "on_each_pair's_order": {"agree": 2, "disagree": 0, "too_close_to_tell": 1}, "mean_difference": -0.0667, "mean_absolute_difference_as_percent_of_the_mean_size": 9.0, "mean_absolute_difference_in_changes_between_members_as_percent_of_their_mean_size": 13.3}, "ωB97M-V against r²SCAN+rVV10": {"on_each_member's_sign": {"agree": 3, "disagree": 0}, "on_each_pair's_order": {"agree": 2, "disagree": 0, "too_close_to_tell": 1}, "mean_difference": -0.0233, "mean_absolute_difference_as_percent_of_the_mean_size": 5.0, "mean_absolute_difference_in_changes_between_members_as_percent_of_their_mean_size": 17.8}}}]}